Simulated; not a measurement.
{"series": "The size of an interstitial vanadium in crystals with a gap, at the charge 0", "what_changes": "the host", "about": "These values are gathered from the members' own records, and the series may have further members that aren't given here. A pair of members is compared in the methods that have both. The methods disagree on it if two put it in opposite orders, each by more than any stated margin, and it's otherwise too close to tell if one is within that margin. Signs are counted likewise. A percentage is null where the mean size is within the margin. Agreement between methods doesn't show that they're right.", "quantities": [{"quantity": "the relaxation volume, in Å³", "methods_and_checks": ["Plane-wave PAW DFT, from supercells' stresses, with each method on its own lattice. Against measurements, and as a share of their mean size, HSE06 missed the volumes of 12 dopants in Si, Ge, GaAs and diamond by 20% on average, the pressure shifts of 16 levels in Si, Ge, GaAs and InP by 19%, and the traceless dipoles of 6 defects in Si and diamond by 26%, with every clear sign right. Most of those levels' shifts are largely the band's own. No other host was checked, and so no oxide or nitride."], "members": [{"member": "SiGe ordered as zinc blende", "HSE06": 3.6, "DD-r²SCAN": 4.0, "r²SCAN": 3.9}, {"member": "silicon", "HSE06": 4.4, "DD-r²SCAN": 4.4, "r²SCAN": 4.0}], "agreement": {"margin": 0.7, "all methods": {"on_each_member's_sign": {"agree": 2, "disagree": 0}, "on_each_pair's_order": {"agree": 0, "disagree": 0, "too_close_to_tell": 1}}, "DD-r²SCAN against HSE06": {"on_each_member's_sign": {"agree": 2, "disagree": 0}, "on_each_pair's_order": {"agree": 0, "disagree": 0, "too_close_to_tell": 1}, "mean_difference": 0.2, "mean_absolute_difference_as_percent_of_the_mean_size": 5.0, "mean_absolute_difference_in_changes_between_members_as_percent_of_their_mean_size": 50.0}, "r²SCAN against HSE06": {"on_each_member's_sign": {"agree": 2, "disagree": 0}, "on_each_pair's_order": {"agree": 0, "disagree": 0, "too_close_to_tell": 1}, "mean_difference": -0.05, "mean_absolute_difference_as_percent_of_the_mean_size": 8.8, "mean_absolute_difference_in_changes_between_members_as_percent_of_their_mean_size": 87.5}}}]}